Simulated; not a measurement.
{"series": "Adsorption of compounds of Hf on hydroxylated bixbyite Y₂O₃(111), with 3.1 bridging OH per nm²", "what_changes": "the ligands", "about": "These values are gathered from the members' own records, and the series may have further members that aren't given here. A pair of members is compared in the methods that have both. The methods disagree on it if two put it in opposite orders, each by more than any stated margin, and it's otherwise too close to tell if one is within that margin. Signs are counted likewise. A percentage is null where the mean size is within the margin. Agreement between methods doesn't show that they're right.", "quantities": [{"quantity": "adsorption energy, in eV", "methods_and_checks": ["Plane-wave PAW DFT, with one adsorbate in a periodic slab's cell. A learned potential proposed the poses, r²SCAN+rVV10 relaxed the best, and the other functionals took its lowest structure, which they relaxed again on metals and left as it was elsewhere, so another form may be lower in them. Each value is for the lowest structure found in which the adsorbate stays whole, counted from the clean slab and the free adsorbate, and is negative for binding. A member that reacted in every start, or in effect in its lowest structure, is missing. Reactions weren't searched for and no barrier was calculated, so a member with no remark on a lower product may be only metastable too. Members can also differ in their cell, as each one's coverage shows, and unlike surfaces in their slab's thickness and in how fully they're ended."], "members": [{"member": "HfCl4", "note": "0.5 per nm²; Hf bonded to the surface's O at 2.02 Å, hydrogen-bonded, with 3 Y–O bonds of the slab opened; the search also met a lower product of a reaction, at -5.45 eV in r²SCAN+rVV10; its class is unchecked against measurements", "r²SCAN+rVV10": -3.64, "rev-vdW-DF2": -3.09, "RPBE-D3": -2.79, "HSE06-D3": -3.94, "ωB97M-V": -3.76}, {"member": "HfCp(NMe2)3", "note": "0.5 per nm²; Hf bonded to the surface's O at 2.10 Å; its class is unchecked against measurements", "r²SCAN+rVV10": -1.77, "rev-vdW-DF2": -1.25, "RPBE-D3": -1.22, "HSE06-D3": -2.0, "ωB97M-V": -1.91}, {"member": "Hf(NEtMe)4", "note": "0.5 per nm²; Hf bonded to the surface's O at 2.12 Å, hydrogen-bonded, with 1 Y–O bond of the slab opened; the search also met a lower product of a reaction, at -2.33 eV in r²SCAN+rVV10; its class is unchecked against measurements", "r²SCAN+rVV10": -2.23, "rev-vdW-DF2": -1.65, "RPBE-D3": -1.73, "HSE06-D3": -2.53, "ωB97M-V": -2.37}], "agreement": {"margin": 0.05, "all methods": {"on_each_member's_sign": {"agree": 3, "disagree": 0}, "on_each_pair's_order": {"agree": 3, "disagree": 0}}, "rev-vdW-DF2 against r²SCAN+rVV10": {"on_each_member's_sign": {"agree": 3, "disagree": 0}, "on_each_pair's_order": {"agree": 3, "disagree": 0}, "mean_difference": 0.55, "mean_absolute_difference_as_percent_of_the_mean_size": 21.6, "mean_absolute_difference_in_changes_between_members_as_percent_of_their_mean_size": 3.2}, "RPBE-D3 against r²SCAN+rVV10": {"on_each_member's_sign": {"agree": 3, "disagree": 0}, "on_each_pair's_order": {"agree": 3, "disagree": 0}, "mean_difference": 0.633, "mean_absolute_difference_as_percent_of_the_mean_size": 24.9, "mean_absolute_difference_in_changes_between_members_as_percent_of_their_mean_size": 18.7}, "HSE06-D3 against r²SCAN+rVV10": {"on_each_member's_sign": {"agree": 3, "disagree": 0}, "on_each_pair's_order": {"agree": 3, "disagree": 0}, "mean_difference": -0.277, "mean_absolute_difference_as_percent_of_the_mean_size": 10.9, "mean_absolute_difference_in_changes_between_members_as_percent_of_their_mean_size": 3.7}, "ωB97M-V against r²SCAN+rVV10": {"on_each_member's_sign": {"agree": 3, "disagree": 0}, "on_each_pair's_order": {"agree": 3, "disagree": 0}, "mean_difference": -0.133, "mean_absolute_difference_as_percent_of_the_mean_size": 5.2, "mean_absolute_difference_in_changes_between_members_as_percent_of_their_mean_size": 1.1}}}]}